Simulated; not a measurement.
{"property": "energy of slip along a plane", "host": "C", "host_structure": "diamond-cubic", "slip": "slip by 1/6[1 1 -2] on (1 1 1), in the glide set", "series": ["The slip by 1/6[1 1 -2] on (1 1 1), in the glide set in diamond-cubic crystals", "Slip in diamond-cubic C"], "definition": "It's the generalised stacking-fault energy: the excess over the perfect crystal, for each unit of area, as the crystal above a plane slips on that below. Its highest value is the unstable fault energy, and isn't a dislocation's Peierls barrier. On the straight path the atoms and the cell relax only along the normal. No atom relaxes along the vector, and the plane keeps its smallest cell, so a lower route may exist.", "method": "r²SCAN, with plane waves and PAW, in a leaning periodic cell of 22 atoms with no vacuum, and one slip plane in its 23 Å. The learned potential PET-MAD mapped 77 shifts, up to 0.5 Å to either side of the straight path. It found no route over 4% lower, and r²SCAN's top fell by under 2% when it was shaken and freed sideways. The plane waves faded out smoothly about a cutoff of 390 eV, with Gaussian smearing of 0.05 eV, and energies are taken to zero width. It was relaxed on 11×11×1 k-points, and its energy is on 18×18×1. The DFT code's search for lower electronic states ran on each final structure, and included magnetic ones. HSE06, PBEsol and LDA repeated the highest points and the end as single points on r²SCAN's structures, at 390, 390 and 390 eV. The structures were scaled by 0.998 for PBEsol and 0.992 for LDA, which brings the pure host to that functional's own volume. HSE06 took the coarser mesh, and its energies add r²SCAN's change from that to the finer one. There is no spin–orbit coupling, and no vibration or temperature. Neighbours are listed out to 1.88 Å, or to 1.22 times the nearest one's distance if that is more.", "known_errors": "The energy of slip hasn't been checked against measurements. Cells half as long again moved six curves' tops by 0.3% on average. A search on a wider grid, with about four times the points, found no lower unbroken path for any of 20 curves drawn at random.", "geometry_r2SCAN": {"vector_in_the_printed_cells_ang": [1.259, 0.727, 0.0], "its_length_ang": 1.453, "gap_between_the_atomic_planes_ang": 0.514}, "straight_path": {"highest_energy_mJ_per_m2": {"r2SCAN": 5859, "HSE06": 6284, "PBEsol": 5606, "LDA": 5782}, "agreement": "The methods agree on the sign. They span 678, or 12% of their mean size.", "its_share_of_the_vector": 0.5, "steepest_slope_r2SCAN_GPa": 138.98, "curve_r2SCAN": {"share_of_the_vector": [0.1, 0.2, 0.3, 0.4, 0.5, 0.6, 0.7, 0.8, 0.9, 1.0], "energy_mJ_per_m2": [852, 2730, 4439, 5465, 5859, 5528, 4559, 2942, 1124, 296], "restoring_stress_GPa": [106.4, 138.52, 92.04, 49.65, 1.66, -44.9, -88.27, -132.94, -103.37, 0.0], "expansion_along_the_normal_ang": [0.01, 0.03, 0.05, 0.08, 0.09, 0.09, 0.08, 0.07, 0.06, 0.06], "gap_on_the_mesh_eV": [3.46, 0.98, 0.32, 0.0, 0.0, 0.0, 0.21, 0.55, 3.41, 4.5], "shortest_distance_across_the_plane_ang": ["C–C 1.48", "C–C 1.45", "C–C 1.43", "C–C 1.42", "C–C 1.42", "C–C 1.42", "C–C 1.43", "C–C 1.45", "C–C 1.49", "C–C 1.54"]}, "at_the_highest_point_r2SCAN": {"on_the_coarser_mesh_mJ_per_m2": 5797, "nearest_inequivalent_atoms": [{"element": "C", "height_ang": -4.41, "neighbours_ang": "4 C at 1.542", "bader_charge_e": 0.0}, {"element": "C", "height_ang": -3.9, "neighbours_ang": "4 C at 1.541", "bader_charge_e": 0.0}, {"element": "C", "height_ang": -2.36, "neighbours_ang": "1 C at 1.539, 3 C at 1.544", "bader_charge_e": 0.01}, {"element": "C", "height_ang": -1.84, "neighbours_ang": "1 C at 1.509, 3 C at 1.544", "bader_charge_e": 0.01}, {"element": "C", "height_ang": -0.33, "neighbours_ang": "2 C at 1.420, 1 C at 1.509", "bader_charge_e": -0.02}], "cell_ang": [[2.517, 0.0, 0.0], [1.259, 2.18, 0.0], [-0.629, -0.363, 22.696]], "atoms_ang": ["C 1.259 0.727 0.261", "C 1.259 0.727 1.802", "C 2.517 1.453 2.316", "C 2.517 1.453 3.858", "C 0.000 0.000 4.371", "C 0.000 0.000 5.913", "C 1.259 0.727 6.427", "C 1.259 0.727 7.966", "C 2.517 1.453 8.486", "C 2.517 1.453 9.996", "C 0.629 0.363 10.653", "C 0.629 0.363 12.162", "C 1.888 1.090 12.683", "C 1.888 1.090 14.222", "C 3.146 1.817 14.736", "C 3.146 1.817 16.277", "C 0.629 0.363 16.791", "C 0.629 0.363 18.333", "C 1.888 1.090 18.847", "C 1.888 1.090 20.388", "C 3.146 1.817 20.902", "C 3.146 1.817 22.443"]}}, "energy_at_the_straight_path's_end_mJ_per_m2": {"r2SCAN": 296, "HSE06": 315, "PBEsol": 250, "LDA": 270}, "perfect_crystal_r2SCAN": {"space_group": "Fd-3m (227)", "unstrained_cell_to_which_the_indices_refer": {"a_ang": 3.56, "b_ang": 3.56, "c_ang": 3.56, "alpha": 90.0, "beta": 90.0, "gamma": 90.0}, "bulk_modulus_at_fixed_shape_and_sites_GPa": 452, "unstrained_gap_eV": 4.36, "atoms": [{"element": "C", "neighbours_ang": "4 C at 1.541", "bader_charge_e": 0.0}]}, "run_times": ["r²SCAN relaxation of the perfect crystal, in the DFT code (2 atoms): 6 s on 8 vCPUs (AMD EPYC).", "a search of paths of slip on the learned potential PET-MAD (12 atoms): 22 s on 16 vCPUs (AMD EPYC).", "r²SCAN single points of the perfect crystal, in the DFT code (22 atoms): 18 s on 8 vCPUs (AMD EPYC).", "r²SCAN relaxations and single points along a slip, in the DFT code, 2 runs (22 atoms): 45 to 765 s each on 16 vCPUs (AMD EPYC, Intel Xeon).", "HSE06 single points on r²SCAN's structures, in the DFT code (22 atoms): 426 s on 16 vCPUs (Intel Xeon).", "PBEsol search for the perfect crystal's volume, in the DFT code (2 atoms): 3 s on 8 vCPUs (AMD EPYC).", "PBEsol single points on r²SCAN's structures, in the DFT code (22 atoms): 55 s on 16 vCPUs (Intel Xeon).", "LDA search for the perfect crystal's volume, in the DFT code (2 atoms): 3 s on 8 vCPUs (AMD EPYC).", "LDA single points on r²SCAN's structures, in the DFT code (22 atoms): 62 s on 16 vCPUs (Intel Xeon)."]}